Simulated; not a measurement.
{"series": "Thermal ALD from [Cu(Me-amd)]2 and Al(CH3CH(CH2)CH3)3", "what_changes": "the film or its face", "about": "These values are gathered from the members' own records, and the series may have further members that aren't given here. A pair of members is compared in the methods that have both. The methods disagree on it if two put it in opposite orders, each by more than any stated margin, and it's otherwise too close to tell if one is within that margin. Signs are counted likewise. A percentage is null where the mean size is within the margin. Agreement between methods doesn't show that they're right.", "quantities": [{"quantity": "the lowest temperature at which the precursor by itself goes on depositing its metal, or a carbide, nitride, oxide or phosphide of it, in K", "methods_and_checks": ["Our own mean-field simulations of thermal ALD on one face of the film, every 25 °C from 50 to 650 °C, with rate constants from plane-wave DFT: rev-vdW-DF2's structures and vibrations, and each functional's single points. Doses are 10 Pa of the precursor for 2 s and 100 Pa of each co-reactant for 10 s. optB88-vdW is close kin to rev-vdW-DF2, and RPBE has no dispersion, which can give a molecule a false barrier to landing. The model has only the film's own surface and buries free carbon only where a quantity says so, so it can miss the decomposition that ends a real window. It assumes that by-products never return, so that an uphill cycle can run, that a dose of Si or B limits itself, and that just one layer of a compound film can react in a cycle, and mixes freely. It also assumes that H and a co-reactant's own species don't crowd the precursor's, though in DFT's layers they do. Many windows rest on that, so a note gives rev-vdW-DF2's value with shared crowding where it differs. Each cycle has its own list of steps, whose choice can change a carbon-bearing precursor's growth hundreds of times, and decide whether there is any. A full layer can jam, since a step's products need their whole size in it, which can give a false lack of growth. Growth can be very sensitive to those sizes: making one residue 7% smaller cut one cycle's a hundredfold, and giving fragments that differ only in H their own sizes, in place of one, moved some onsets by over 200 K, in several functionals alike. Growth counts as the film's where it's near its composition, the precursor doesn't go on depositing with its residues, and no one foreign solid stays favoured, with over one atom a nm² of its foreign elements on the face, through all the doses (in unlimited growth, the precursor's) of the last cycle, or of most of the last ones where they swing. One usually is after some dose, so a real film may be impure. Growth doesn't count as self-limited where a longer dose of the precursor, or of a co-reactant with Al or Zn, was found to raise the deposit steeply, to several layers. All four functionals put every checked deposition from a halide, a carbonyl or RuO4 too far uphill, by about half of its enthalpy's mean size, so a lack of growth, or etching, may be false even where they agree. This model missed our pass mark against published processes (70% of each outcome right, and temperatures within 50 K, better than guessing their median and 75% in order). So did an earlier version, whose cases guided its changes. It ran at its own doses, on flat faces, and is fitted to no case, but wasn't built blind to any. Growth counted, self-limited or not, at any temperature that the paper tried, unless one foreign solid stayed favoured. The figures are rev-vdW-DF2's. Its new cases are too few for a pass. Of 6 processes that grew the metal, it grew it in 3, but all of those are just old cases with one more dose. In 6 that grew an oxide or a nitride, it grew no metal, but nothing else either. For 7 precursors, its temperatures of decomposition were a mean 219 K from the published ones (42% of the absolute temperature; +162 K with its sign), or 120 K (23%; +40 K) if their carbon can become graphite, against 85 K for guessing their median. Many of the published ones are only upper bounds, and one is disputed. On the old cases, which are no test of the changes, it grew the metal in 19 of the 24 that did (RPBE in 4, and rev-vdW-DF2 in 2 if every adsorbate crowds every other), and wrongly in 3 of the 11 that didn't. It was off by 78 K (16%; +58 K) in 18 lowest reported temperatures of growth, against 47 K for guessing, and by 267 K (50%; +255 K) in 8 of decomposition, or 126 K (24%; +37 K) with graphite, against 86 K. Temperatures outside 50 to 650 °C count as those ends, and without graphite 9 of the 15 precursors didn't decompose below 650 °C. Most of the processes that grew the metal burn the ligands of Ru, Rh or Ir, and none confirms the model's growth from a chloride, or of a silicide or an aluminide. The model also missed our pass mark on published processes for Co, Cu, Ni, Pt, W and four nitrides, with no silicide or aluminide among them. They were listed beforehand, but the model was then changed after runs on closely related cycles, and a few weren't calculated. In rev-vdW-DF2 it grew the metal in 13 of 15 that did (7 if every adsorbate crowds every other, and 4 in RPBE), though two of those were only a Cu precursor's own decomposition. The count stayed at 13 until more of nitrogen's steps were added, which made it 14, but that came after these results had been seen, so the gain is no test. It grew the metal in just 2 of 12 more that had been set aside as poorer tests. It grew a conducting nitride in 2 of 10 that did, and only from 450 °C. Of 28 that gave an oxide, another nitride or nothing, it wrongly grew the conductor in 11 (4 with that crowding), and nothing in 14. With O₂ or O₃ as the only co-reactant, all 12 processes of Co, Cu, Ni and W really gave oxides, but it gave the metal in 7. It was off by a mean 122 K (23% of the absolute temperature; +89 K with its sign) in 11 lowest reported temperatures of growth, most of all on the nitrides, against 79 K for guessing their median. In 11 temperatures of decomposition, many only bounds and none on Cu or Ni, it was off by 264 K (51%; +264 K), or 135 K (26%; +84 K) with graphite, against 66 K. Those figures count as 650 °C the 2 that didn't grow below that, and the 7 that didn't decompose (1 with graphite)."], "members": [{"member": "η₂-CuAl(001)", "note": "Any metal from the precursor by itself grows at this compound face's rates, though it would soon cover the face, so such growth may be false. As the precursor lands, a ligand already lets go of much of its hold on the metal, so its binding includes that, and its first barriers aren't those of the whole molecule. Whether a search finds such a form is partly chance, and can make similar precursors' binding differ by over 2 eV. The precursor's carbon has no sink in the model's main runs, so any that stays shuts the face, and limits the growth by assumption. A lack of deposition by the precursor alone, or a window's upper end, is therefore no sign that it's stable. In the other limit, if its carbon can also become graphite with no barrier, which may be too easy, the precursor alone first goes on depositing at 225 °C in rev-vdW-DF2. Only bare C atoms and chains become graphite, so any other fragments can jam the face, and delay that by over 100 K.", "rev-vdW-DF2": 498.0, "r²SCAN+rVV10": 548.0, "optB88-vdW": 498.0, "RPBE": 523.0}, {"member": "θ-CuAl₂(001)", "note": "No temperature can be given in RPBE. With shared crowding, none. Any metal from the precursor by itself grows at this compound face's rates, though it would soon cover the face, so such growth may be false. As the precursor lands, a ligand already lets go of much of its hold on the metal, so its binding includes that, and its first barriers aren't those of the whole molecule. Whether a search finds such a form is partly chance, and can make similar precursors' binding differ by over 2 eV. The precursor's carbon has no sink in the model's main runs, so any that stays shuts the face, and limits the growth by assumption. A lack of deposition by the precursor alone, or a window's upper end, is therefore no sign that it's stable. In the other limit, if its carbon can also become graphite with no barrier, which may be too easy, the precursor alone first goes on depositing at 625 °C in rev-vdW-DF2. Only bare C atoms and chains become graphite, so any other fragments can jam the face, and delay that by over 100 K. Near or below the simulated amounts of Cu* and N*, DFT's layers rebuild the face or react, so their saturation is unsure, and a real face may go on reacting.", "rev-vdW-DF2": 848.0, "r²SCAN+rVV10": 923.0, "optB88-vdW": 873.0}, {"member": "θ-CuAl₂(101)", "note": "With shared crowding, 523 K. Any metal from the precursor by itself grows at this compound face's rates, though it would soon cover the face, so such growth may be false. As the precursor lands, a ligand already lets go of much of its hold on the metal, so its binding includes that, and its first barriers aren't those of the whole molecule. Whether a search finds such a form is partly chance, and can make similar precursors' binding differ by over 2 eV. The precursor's carbon has no sink in the model's main runs, so any that stays shuts the face, and limits the growth by assumption. A lack of deposition by the precursor alone, or a window's upper end, is therefore no sign that it's stable. In the other limit, if its carbon can also become graphite with no barrier, which may be too easy, the precursor alone first goes on depositing at 400 °C in rev-vdW-DF2. Only bare C atoms and chains become graphite, so any other fragments can jam the face, and delay that by over 100 K. Near or below the simulated amounts of Cu*, Me-amd*, C* and N*, DFT's layers rebuild the face or react, so their saturation is unsure, and a real face may go on reacting.", "rev-vdW-DF2": 673.0, "r²SCAN+rVV10": 723.0, "optB88-vdW": 423.0, "RPBE": 523.0}], "agreement": {"margin": 25.0, "all methods but RPBE": {"on_each_member's_sign": {"agree": 3, "disagree": 0}, "on_each_pair's_order": {"agree": 2, "disagree": 1}}, "all methods": {"on_each_member's_sign": {"agree": 3, "disagree": 0}, "on_each_pair's_order": {"agree": 2, "disagree": 1}}, "r²SCAN+rVV10 against rev-vdW-DF2": {"on_each_member's_sign": {"agree": 3, "disagree": 0}, "on_each_pair's_order": {"agree": 3, "disagree": 0}, "mean_difference": 58.3, "mean_absolute_difference_as_percent_of_the_mean_size": 8.7, "mean_absolute_difference_in_changes_between_members_as_percent_of_their_mean_size": 7.1}, "optB88-vdW against rev-vdW-DF2": {"on_each_member's_sign": {"agree": 3, "disagree": 0}, "on_each_pair's_order": {"agree": 2, "disagree": 1}, "mean_difference": -75.0, "mean_absolute_difference_as_percent_of_the_mean_size": 13.6, "mean_absolute_difference_in_changes_between_members_as_percent_of_their_mean_size": 78.6}, "RPBE against rev-vdW-DF2": {"on_each_member's_sign": {"agree": 2, "disagree": 0}, "on_each_pair's_order": {"agree": 0, "disagree": 0, "too_close_to_tell": 1}, "mean_difference": -62.5, "mean_absolute_difference_as_percent_of_the_mean_size": 14.9, "mean_absolute_difference_in_changes_between_members_as_percent_of_their_mean_size": 100.0}}}, {"quantity": "the lowest temperature at which one dose of the precursor by itself leaves a C atom a nm² in broken ligands, in K", "methods_and_checks": ["Our own mean-field simulations of thermal ALD on one face of the film, every 25 °C from 50 to 650 °C, with rate constants from plane-wave DFT: rev-vdW-DF2's structures and vibrations, and each functional's single points. Doses are 10 Pa of the precursor for 2 s and 100 Pa of each co-reactant for 10 s. optB88-vdW is close kin to rev-vdW-DF2, and RPBE has no dispersion, which can give a molecule a false barrier to landing. The model has only the film's own surface and buries free carbon only where a quantity says so, so it can miss the decomposition that ends a real window. It assumes that by-products never return, so that an uphill cycle can run, that a dose of Si or B limits itself, and that just one layer of a compound film can react in a cycle, and mixes freely. It also assumes that H and a co-reactant's own species don't crowd the precursor's, though in DFT's layers they do. Many windows rest on that, so a note gives rev-vdW-DF2's value with shared crowding where it differs. Each cycle has its own list of steps, whose choice can change a carbon-bearing precursor's growth hundreds of times, and decide whether there is any. A full layer can jam, since a step's products need their whole size in it, which can give a false lack of growth. Growth can be very sensitive to those sizes: making one residue 7% smaller cut one cycle's a hundredfold, and giving fragments that differ only in H their own sizes, in place of one, moved some onsets by over 200 K, in several functionals alike. Growth counts as the film's where it's near its composition, the precursor doesn't go on depositing with its residues, and no one foreign solid stays favoured, with over one atom a nm² of its foreign elements on the face, through all the doses (in unlimited growth, the precursor's) of the last cycle, or of most of the last ones where they swing. One usually is after some dose, so a real film may be impure. Growth doesn't count as self-limited where a longer dose of the precursor, or of a co-reactant with Al or Zn, was found to raise the deposit steeply, to several layers. All four functionals put every checked deposition from a halide, a carbonyl or RuO4 too far uphill, by about half of its enthalpy's mean size, so a lack of growth, or etching, may be false even where they agree. This model missed our pass mark against published processes (70% of each outcome right, and temperatures within 50 K, better than guessing their median and 75% in order). So did an earlier version, whose cases guided its changes. It ran at its own doses, on flat faces, and is fitted to no case, but wasn't built blind to any. Growth counted, self-limited or not, at any temperature that the paper tried, unless one foreign solid stayed favoured. The figures are rev-vdW-DF2's. Its new cases are too few for a pass. Of 6 processes that grew the metal, it grew it in 3, but all of those are just old cases with one more dose. In 6 that grew an oxide or a nitride, it grew no metal, but nothing else either. For 7 precursors, its temperatures of decomposition were a mean 219 K from the published ones (42% of the absolute temperature; +162 K with its sign), or 120 K (23%; +40 K) if their carbon can become graphite, against 85 K for guessing their median. Many of the published ones are only upper bounds, and one is disputed. On the old cases, which are no test of the changes, it grew the metal in 19 of the 24 that did (RPBE in 4, and rev-vdW-DF2 in 2 if every adsorbate crowds every other), and wrongly in 3 of the 11 that didn't. It was off by 78 K (16%; +58 K) in 18 lowest reported temperatures of growth, against 47 K for guessing, and by 267 K (50%; +255 K) in 8 of decomposition, or 126 K (24%; +37 K) with graphite, against 86 K. Temperatures outside 50 to 650 °C count as those ends, and without graphite 9 of the 15 precursors didn't decompose below 650 °C. Most of the processes that grew the metal burn the ligands of Ru, Rh or Ir, and none confirms the model's growth from a chloride, or of a silicide or an aluminide. The model also missed our pass mark on published processes for Co, Cu, Ni, Pt, W and four nitrides, with no silicide or aluminide among them. They were listed beforehand, but the model was then changed after runs on closely related cycles, and a few weren't calculated. In rev-vdW-DF2 it grew the metal in 13 of 15 that did (7 if every adsorbate crowds every other, and 4 in RPBE), though two of those were only a Cu precursor's own decomposition. The count stayed at 13 until more of nitrogen's steps were added, which made it 14, but that came after these results had been seen, so the gain is no test. It grew the metal in just 2 of 12 more that had been set aside as poorer tests. It grew a conducting nitride in 2 of 10 that did, and only from 450 °C. Of 28 that gave an oxide, another nitride or nothing, it wrongly grew the conductor in 11 (4 with that crowding), and nothing in 14. With O₂ or O₃ as the only co-reactant, all 12 processes of Co, Cu, Ni and W really gave oxides, but it gave the metal in 7. It was off by a mean 122 K (23% of the absolute temperature; +89 K with its sign) in 11 lowest reported temperatures of growth, most of all on the nitrides, against 79 K for guessing their median. In 11 temperatures of decomposition, many only bounds and none on Cu or Ni, it was off by 264 K (51%; +264 K), or 135 K (26%; +84 K) with graphite, against 66 K. Those figures count as 650 °C the 2 that didn't grow below that, and the 7 that didn't decompose (1 with graphite)."], "members": [{"member": "η₂-CuAl(001)", "note": "None up to 923 K in RPBE. With shared crowding, 498 K. Any metal from the precursor by itself grows at this compound face's rates, though it would soon cover the face, so such growth may be false. As the precursor lands, a ligand already lets go of much of its hold on the metal, so its binding includes that, and its first barriers aren't those of the whole molecule. Whether a search finds such a form is partly chance, and can make similar precursors' binding differ by over 2 eV. The precursor's carbon has no sink in the model's main runs, so any that stays shuts the face, and limits the growth by assumption. A lack of deposition by the precursor alone, or a window's upper end, is therefore no sign that it's stable. In the other limit, if its carbon can also become graphite with no barrier, which may be too easy, the precursor alone first goes on depositing at 225 °C in rev-vdW-DF2. Only bare C atoms and chains become graphite, so any other fragments can jam the face, and delay that by over 100 K.", "rev-vdW-DF2": 523.0, "r²SCAN+rVV10": 573.0, "optB88-vdW": 498.0}, {"member": "θ-CuAl₂(001)", "note": "Perhaps lower in rev-vdW-DF2, r²SCAN+rVV10, optB88-vdW and RPBE. Any metal from the precursor by itself grows at this compound face's rates, though it would soon cover the face, so such growth may be false. As the precursor lands, a ligand already lets go of much of its hold on the metal, so its binding includes that, and its first barriers aren't those of the whole molecule. Whether a search finds such a form is partly chance, and can make similar precursors' binding differ by over 2 eV. The precursor's carbon has no sink in the model's main runs, so any that stays shuts the face, and limits the growth by assumption. A lack of deposition by the precursor alone, or a window's upper end, is therefore no sign that it's stable. In the other limit, if its carbon can also become graphite with no barrier, which may be too easy, the precursor alone first goes on depositing at 625 °C in rev-vdW-DF2. Only bare C atoms and chains become graphite, so any other fragments can jam the face, and delay that by over 100 K. Near or below the simulated amounts of Cu* and N*, DFT's layers rebuild the face or react, so their saturation is unsure, and a real face may go on reacting.", "rev-vdW-DF2": 323.0, "r²SCAN+rVV10": 323.0, "optB88-vdW": 323.0, "RPBE": 323.0}, {"member": "θ-CuAl₂(101)", "note": "Any metal from the precursor by itself grows at this compound face's rates, though it would soon cover the face, so such growth may be false. As the precursor lands, a ligand already lets go of much of its hold on the metal, so its binding includes that, and its first barriers aren't those of the whole molecule. Whether a search finds such a form is partly chance, and can make similar precursors' binding differ by over 2 eV. The precursor's carbon has no sink in the model's main runs, so any that stays shuts the face, and limits the growth by assumption. A lack of deposition by the precursor alone, or a window's upper end, is therefore no sign that it's stable. In the other limit, if its carbon can also become graphite with no barrier, which may be too easy, the precursor alone first goes on depositing at 400 °C in rev-vdW-DF2. Only bare C atoms and chains become graphite, so any other fragments can jam the face, and delay that by over 100 K. Near or below the simulated amounts of Cu*, Me-amd*, C* and N*, DFT's layers rebuild the face or react, so their saturation is unsure, and a real face may go on reacting.", "rev-vdW-DF2": 398.0, "r²SCAN+rVV10": 373.0, "optB88-vdW": 398.0, "RPBE": 448.0}], "agreement": {"margin": 25.0, "all methods but RPBE": {"on_each_member's_sign": {"agree": 3, "disagree": 0}, "on_each_pair's_order": {"agree": 3, "disagree": 0}}, "all methods": {"on_each_member's_sign": {"agree": 3, "disagree": 0}, "on_each_pair's_order": {"agree": 3, "disagree": 0}}, "r²SCAN+rVV10 against rev-vdW-DF2": {"on_each_member's_sign": {"agree": 3, "disagree": 0}, "on_each_pair's_order": {"agree": 3, "disagree": 0}, "mean_difference": 8.33, "mean_absolute_difference_as_percent_of_the_mean_size": 6.0, "mean_absolute_difference_in_changes_between_members_as_percent_of_their_mean_size": 37.5}, "optB88-vdW against rev-vdW-DF2": {"on_each_member's_sign": {"agree": 3, "disagree": 0}, "on_each_pair's_order": {"agree": 3, "disagree": 0}, "mean_difference": -8.33, "mean_absolute_difference_as_percent_of_the_mean_size": 2.0, "mean_absolute_difference_in_changes_between_members_as_percent_of_their_mean_size": 12.5}, "RPBE against rev-vdW-DF2": {"on_each_member's_sign": {"agree": 2, "disagree": 0}, "on_each_pair's_order": {"agree": 1, "disagree": 0}, "mean_difference": 25.0, "mean_absolute_difference_as_percent_of_the_mean_size": 6.9, "mean_absolute_difference_in_changes_between_members_as_percent_of_their_mean_size": 66.7}}}, {"quantity": "the lowest temperature at which the precursor by itself goes on depositing if its carbon can also become graphite with no barrier, in K", "methods_and_checks": ["Our own mean-field simulations of thermal ALD on one face of the film, every 25 °C from 50 to 650 °C, with rate constants from plane-wave DFT: rev-vdW-DF2's structures and vibrations, and each functional's single points. Doses are 10 Pa of the precursor for 2 s and 100 Pa of each co-reactant for 10 s. optB88-vdW is close kin to rev-vdW-DF2, and RPBE has no dispersion, which can give a molecule a false barrier to landing. The model has only the film's own surface and buries free carbon only where a quantity says so, so it can miss the decomposition that ends a real window. It assumes that by-products never return, so that an uphill cycle can run, that a dose of Si or B limits itself, and that just one layer of a compound film can react in a cycle, and mixes freely. It also assumes that H and a co-reactant's own species don't crowd the precursor's, though in DFT's layers they do. Many windows rest on that, so a note gives rev-vdW-DF2's value with shared crowding where it differs. Each cycle has its own list of steps, whose choice can change a carbon-bearing precursor's growth hundreds of times, and decide whether there is any. A full layer can jam, since a step's products need their whole size in it, which can give a false lack of growth. Growth can be very sensitive to those sizes: making one residue 7% smaller cut one cycle's a hundredfold, and giving fragments that differ only in H their own sizes, in place of one, moved some onsets by over 200 K, in several functionals alike. Growth counts as the film's where it's near its composition, the precursor doesn't go on depositing with its residues, and no one foreign solid stays favoured, with over one atom a nm² of its foreign elements on the face, through all the doses (in unlimited growth, the precursor's) of the last cycle, or of most of the last ones where they swing. One usually is after some dose, so a real film may be impure. Growth doesn't count as self-limited where a longer dose of the precursor, or of a co-reactant with Al or Zn, was found to raise the deposit steeply, to several layers. All four functionals put every checked deposition from a halide, a carbonyl or RuO4 too far uphill, by about half of its enthalpy's mean size, so a lack of growth, or etching, may be false even where they agree. This model missed our pass mark against published processes (70% of each outcome right, and temperatures within 50 K, better than guessing their median and 75% in order). So did an earlier version, whose cases guided its changes. It ran at its own doses, on flat faces, and is fitted to no case, but wasn't built blind to any. Growth counted, self-limited or not, at any temperature that the paper tried, unless one foreign solid stayed favoured. The figures are rev-vdW-DF2's. Its new cases are too few for a pass. Of 6 processes that grew the metal, it grew it in 3, but all of those are just old cases with one more dose. In 6 that grew an oxide or a nitride, it grew no metal, but nothing else either. For 7 precursors, its temperatures of decomposition were a mean 219 K from the published ones (42% of the absolute temperature; +162 K with its sign), or 120 K (23%; +40 K) if their carbon can become graphite, against 85 K for guessing their median. Many of the published ones are only upper bounds, and one is disputed. On the old cases, which are no test of the changes, it grew the metal in 19 of the 24 that did (RPBE in 4, and rev-vdW-DF2 in 2 if every adsorbate crowds every other), and wrongly in 3 of the 11 that didn't. It was off by 78 K (16%; +58 K) in 18 lowest reported temperatures of growth, against 47 K for guessing, and by 267 K (50%; +255 K) in 8 of decomposition, or 126 K (24%; +37 K) with graphite, against 86 K. Temperatures outside 50 to 650 °C count as those ends, and without graphite 9 of the 15 precursors didn't decompose below 650 °C. Most of the processes that grew the metal burn the ligands of Ru, Rh or Ir, and none confirms the model's growth from a chloride, or of a silicide or an aluminide. The model also missed our pass mark on published processes for Co, Cu, Ni, Pt, W and four nitrides, with no silicide or aluminide among them. They were listed beforehand, but the model was then changed after runs on closely related cycles, and a few weren't calculated. In rev-vdW-DF2 it grew the metal in 13 of 15 that did (7 if every adsorbate crowds every other, and 4 in RPBE), though two of those were only a Cu precursor's own decomposition. The count stayed at 13 until more of nitrogen's steps were added, which made it 14, but that came after these results had been seen, so the gain is no test. It grew the metal in just 2 of 12 more that had been set aside as poorer tests. It grew a conducting nitride in 2 of 10 that did, and only from 450 °C. Of 28 that gave an oxide, another nitride or nothing, it wrongly grew the conductor in 11 (4 with that crowding), and nothing in 14. With O₂ or O₃ as the only co-reactant, all 12 processes of Co, Cu, Ni and W really gave oxides, but it gave the metal in 7. It was off by a mean 122 K (23% of the absolute temperature; +89 K with its sign) in 11 lowest reported temperatures of growth, most of all on the nitrides, against 79 K for guessing their median. In 11 temperatures of decomposition, many only bounds and none on Cu or Ni, it was off by 264 K (51%; +264 K), or 135 K (26%; +84 K) with graphite, against 66 K. Those figures count as 650 °C the 2 that didn't grow below that, and the 7 that didn't decompose (1 with graphite)."], "members": [{"member": "η₂-CuAl(001)", "note": "Any metal from the precursor by itself grows at this compound face's rates, though it would soon cover the face, so such growth may be false. As the precursor lands, a ligand already lets go of much of its hold on the metal, so its binding includes that, and its first barriers aren't those of the whole molecule. Whether a search finds such a form is partly chance, and can make similar precursors' binding differ by over 2 eV. The precursor's carbon has no sink in the model's main runs, so any that stays shuts the face, and limits the growth by assumption. A lack of deposition by the precursor alone, or a window's upper end, is therefore no sign that it's stable. In the other limit, if its carbon can also become graphite with no barrier, which may be too easy, the precursor alone first goes on depositing at 225 °C in rev-vdW-DF2. Only bare C atoms and chains become graphite, so any other fragments can jam the face, and delay that by over 100 K.", "rev-vdW-DF2": 498.0, "r²SCAN+rVV10": 548.0, "optB88-vdW": 498.0, "RPBE": 523.0}, {"member": "θ-CuAl₂(001)", "note": "No temperature can be given in r²SCAN+rVV10, optB88-vdW and RPBE. With shared crowding, none. Any metal from the precursor by itself grows at this compound face's rates, though it would soon cover the face, so such growth may be false. As the precursor lands, a ligand already lets go of much of its hold on the metal, so its binding includes that, and its first barriers aren't those of the whole molecule. Whether a search finds such a form is partly chance, and can make similar precursors' binding differ by over 2 eV. The precursor's carbon has no sink in the model's main runs, so any that stays shuts the face, and limits the growth by assumption. A lack of deposition by the precursor alone, or a window's upper end, is therefore no sign that it's stable. In the other limit, if its carbon can also become graphite with no barrier, which may be too easy, the precursor alone first goes on depositing at 625 °C in rev-vdW-DF2. Only bare C atoms and chains become graphite, so any other fragments can jam the face, and delay that by over 100 K. Near or below the simulated amounts of Cu* and N*, DFT's layers rebuild the face or react, so their saturation is unsure, and a real face may go on reacting.", "rev-vdW-DF2": 898.0}, {"member": "θ-CuAl₂(101)", "note": "With shared crowding, 523 K. Any metal from the precursor by itself grows at this compound face's rates, though it would soon cover the face, so such growth may be false. As the precursor lands, a ligand already lets go of much of its hold on the metal, so its binding includes that, and its first barriers aren't those of the whole molecule. Whether a search finds such a form is partly chance, and can make similar precursors' binding differ by over 2 eV. The precursor's carbon has no sink in the model's main runs, so any that stays shuts the face, and limits the growth by assumption. A lack of deposition by the precursor alone, or a window's upper end, is therefore no sign that it's stable. In the other limit, if its carbon can also become graphite with no barrier, which may be too easy, the precursor alone first goes on depositing at 400 °C in rev-vdW-DF2. Only bare C atoms and chains become graphite, so any other fragments can jam the face, and delay that by over 100 K. Near or below the simulated amounts of Cu*, Me-amd*, C* and N*, DFT's layers rebuild the face or react, so their saturation is unsure, and a real face may go on reacting.", "rev-vdW-DF2": 673.0, "r²SCAN+rVV10": 723.0, "optB88-vdW": 423.0, "RPBE": 523.0}], "agreement": {"margin": 25.0, "all methods but RPBE": {"on_each_member's_sign": {"agree": 2, "disagree": 0}, "on_each_pair's_order": {"agree": 0, "disagree": 1}}, "all methods": {"on_each_member's_sign": {"agree": 2, "disagree": 0}, "on_each_pair's_order": {"agree": 0, "disagree": 1}}, "r²SCAN+rVV10 against rev-vdW-DF2": {"on_each_member's_sign": {"agree": 2, "disagree": 0}, "on_each_pair's_order": {"agree": 1, "disagree": 0}, "mean_difference": 50.0, "mean_absolute_difference_as_percent_of_the_mean_size": 8.5, "mean_absolute_difference_in_changes_between_members_as_percent_of_their_mean_size": 0.0}, "optB88-vdW against rev-vdW-DF2": {"on_each_member's_sign": {"agree": 2, "disagree": 0}, "on_each_pair's_order": {"agree": 0, "disagree": 1}, "mean_difference": -125.0, "mean_absolute_difference_as_percent_of_the_mean_size": 21.3, "mean_absolute_difference_in_changes_between_members_as_percent_of_their_mean_size": 142.9}, "RPBE against rev-vdW-DF2": {"on_each_member's_sign": {"agree": 2, "disagree": 0}, "on_each_pair's_order": {"agree": 0, "disagree": 0, "too_close_to_tell": 1}, "mean_difference": -62.5, "mean_absolute_difference_as_percent_of_the_mean_size": 14.9, "mean_absolute_difference_in_changes_between_members_as_percent_of_their_mean_size": 100.0}}}, {"quantity": "the width of the film's window of self-limited growth up to 400 °C, in K (25 for each temperature in it)", "methods_and_checks": ["Our own mean-field simulations of thermal ALD on one face of the film, every 25 °C from 50 to 650 °C, with rate constants from plane-wave DFT: rev-vdW-DF2's structures and vibrations, and each functional's single points. Doses are 10 Pa of the precursor for 2 s and 100 Pa of each co-reactant for 10 s. optB88-vdW is close kin to rev-vdW-DF2, and RPBE has no dispersion, which can give a molecule a false barrier to landing. The model has only the film's own surface and buries free carbon only where a quantity says so, so it can miss the decomposition that ends a real window. It assumes that by-products never return, so that an uphill cycle can run, that a dose of Si or B limits itself, and that just one layer of a compound film can react in a cycle, and mixes freely. It also assumes that H and a co-reactant's own species don't crowd the precursor's, though in DFT's layers they do. Many windows rest on that, so a note gives rev-vdW-DF2's value with shared crowding where it differs. Each cycle has its own list of steps, whose choice can change a carbon-bearing precursor's growth hundreds of times, and decide whether there is any. A full layer can jam, since a step's products need their whole size in it, which can give a false lack of growth. Growth can be very sensitive to those sizes: making one residue 7% smaller cut one cycle's a hundredfold, and giving fragments that differ only in H their own sizes, in place of one, moved some onsets by over 200 K, in several functionals alike. Growth counts as the film's where it's near its composition, the precursor doesn't go on depositing with its residues, and no one foreign solid stays favoured, with over one atom a nm² of its foreign elements on the face, through all the doses (in unlimited growth, the precursor's) of the last cycle, or of most of the last ones where they swing. One usually is after some dose, so a real film may be impure. Growth doesn't count as self-limited where a longer dose of the precursor, or of a co-reactant with Al or Zn, was found to raise the deposit steeply, to several layers. All four functionals put every checked deposition from a halide, a carbonyl or RuO4 too far uphill, by about half of its enthalpy's mean size, so a lack of growth, or etching, may be false even where they agree. This model missed our pass mark against published processes (70% of each outcome right, and temperatures within 50 K, better than guessing their median and 75% in order). So did an earlier version, whose cases guided its changes. It ran at its own doses, on flat faces, and is fitted to no case, but wasn't built blind to any. Growth counted, self-limited or not, at any temperature that the paper tried, unless one foreign solid stayed favoured. The figures are rev-vdW-DF2's. Its new cases are too few for a pass. Of 6 processes that grew the metal, it grew it in 3, but all of those are just old cases with one more dose. In 6 that grew an oxide or a nitride, it grew no metal, but nothing else either. For 7 precursors, its temperatures of decomposition were a mean 219 K from the published ones (42% of the absolute temperature; +162 K with its sign), or 120 K (23%; +40 K) if their carbon can become graphite, against 85 K for guessing their median. Many of the published ones are only upper bounds, and one is disputed. On the old cases, which are no test of the changes, it grew the metal in 19 of the 24 that did (RPBE in 4, and rev-vdW-DF2 in 2 if every adsorbate crowds every other), and wrongly in 3 of the 11 that didn't. It was off by 78 K (16%; +58 K) in 18 lowest reported temperatures of growth, against 47 K for guessing, and by 267 K (50%; +255 K) in 8 of decomposition, or 126 K (24%; +37 K) with graphite, against 86 K. Temperatures outside 50 to 650 °C count as those ends, and without graphite 9 of the 15 precursors didn't decompose below 650 °C. Most of the processes that grew the metal burn the ligands of Ru, Rh or Ir, and none confirms the model's growth from a chloride, or of a silicide or an aluminide. The model also missed our pass mark on published processes for Co, Cu, Ni, Pt, W and four nitrides, with no silicide or aluminide among them. They were listed beforehand, but the model was then changed after runs on closely related cycles, and a few weren't calculated. In rev-vdW-DF2 it grew the metal in 13 of 15 that did (7 if every adsorbate crowds every other, and 4 in RPBE), though two of those were only a Cu precursor's own decomposition. The count stayed at 13 until more of nitrogen's steps were added, which made it 14, but that came after these results had been seen, so the gain is no test. It grew the metal in just 2 of 12 more that had been set aside as poorer tests. It grew a conducting nitride in 2 of 10 that did, and only from 450 °C. Of 28 that gave an oxide, another nitride or nothing, it wrongly grew the conductor in 11 (4 with that crowding), and nothing in 14. With O₂ or O₃ as the only co-reactant, all 12 processes of Co, Cu, Ni and W really gave oxides, but it gave the metal in 7. It was off by a mean 122 K (23% of the absolute temperature; +89 K with its sign) in 11 lowest reported temperatures of growth, most of all on the nitrides, against 79 K for guessing their median. In 11 temperatures of decomposition, many only bounds and none on Cu or Ni, it was off by 264 K (51%; +264 K), or 135 K (26%; +84 K) with graphite, against 66 K. Those figures count as 650 °C the 2 that didn't grow below that, and the 7 that didn't decompose (1 with graphite)."], "members": [{"member": "η₂-CuAl(001)", "note": "Any metal from the precursor by itself grows at this compound face's rates, though it would soon cover the face, so such growth may be false. As the precursor lands, a ligand already lets go of much of its hold on the metal, so its binding includes that, and its first barriers aren't those of the whole molecule. Whether a search finds such a form is partly chance, and can make similar precursors' binding differ by over 2 eV. The precursor's carbon has no sink in the model's main runs, so any that stays shuts the face, and limits the growth by assumption. A lack of deposition by the precursor alone, or a window's upper end, is therefore no sign that it's stable. In the other limit, if its carbon can also become graphite with no barrier, which may be too easy, the precursor alone first goes on depositing at 225 °C in rev-vdW-DF2. Only bare C atoms and chains become graphite, so any other fragments can jam the face, and delay that by over 100 K. At 225 °C in r²SCAN+rVV10, where no growth is given, Cu starts to deposit within 200 more cycles, though perhaps not as the pure film. A functional was run so long at one temperature at most, so growth may start late at others too. At 275 °C in optB88-vdW the cycles don't settle, but swing, and their mean is given. Such swings need the model's uniform layer, and may not be real. In rev-vdW-DF2 at 325 to 400 °C a dose converts or removes nearly all of the main solid in the one layer within reach, so with a deeper reach it might go on.", "rev-vdW-DF2": 0.0, "r²SCAN+rVV10": 0.0, "optB88-vdW": 0.0, "RPBE": 0.0}, {"member": "θ-CuAl₂(001)", "note": "Any metal from the precursor by itself grows at this compound face's rates, though it would soon cover the face, so such growth may be false. As the precursor lands, a ligand already lets go of much of its hold on the metal, so its binding includes that, and its first barriers aren't those of the whole molecule. Whether a search finds such a form is partly chance, and can make similar precursors' binding differ by over 2 eV. The precursor's carbon has no sink in the model's main runs, so any that stays shuts the face, and limits the growth by assumption. A lack of deposition by the precursor alone, or a window's upper end, is therefore no sign that it's stable. In the other limit, if its carbon can also become graphite with no barrier, which may be too easy, the precursor alone first goes on depositing at 625 °C in rev-vdW-DF2. Only bare C atoms and chains become graphite, so any other fragments can jam the face, and delay that by over 100 K. At 325 °C in optB88-vdW the cycles don't settle, but swing, and their mean is given. Such swings need the model's uniform layer, and may not be real. Near or below the simulated amounts of Cu* and N*, DFT's layers rebuild the face or react, so their saturation is unsure, and a real face may go on reacting.", "rev-vdW-DF2": 0.0, "r²SCAN+rVV10": 0.0, "optB88-vdW": 0.0, "RPBE": 0.0}, {"member": "θ-CuAl₂(101)", "note": "Any metal from the precursor by itself grows at this compound face's rates, though it would soon cover the face, so such growth may be false. As the precursor lands, a ligand already lets go of much of its hold on the metal, so its binding includes that, and its first barriers aren't those of the whole molecule. Whether a search finds such a form is partly chance, and can make similar precursors' binding differ by over 2 eV. The precursor's carbon has no sink in the model's main runs, so any that stays shuts the face, and limits the growth by assumption. A lack of deposition by the precursor alone, or a window's upper end, is therefore no sign that it's stable. In the other limit, if its carbon can also become graphite with no barrier, which may be too easy, the precursor alone first goes on depositing at 400 °C in rev-vdW-DF2. Only bare C atoms and chains become graphite, so any other fragments can jam the face, and delay that by over 100 K. Growth counts as self-limited at 325 to 350 °C in RPBE, though it's unlimited at a lower temperature. Only thresholds tell the two apart, so it may still rise in step with the dose. In rev-vdW-DF2 at 125 and 375 to 400 °C a dose converts or removes nearly all of the main solid in the one layer within reach, so with a deeper reach it might go on. Near or below the simulated amounts of Cu*, Me-amd*, C* and N*, DFT's layers rebuild the face or react, so their saturation is unsure, and a real face may go on reacting.", "rev-vdW-DF2": 0.0, "r²SCAN+rVV10": 0.0, "optB88-vdW": 0.0, "RPBE": 0.0}], "agreement": {"margin": 25.0, "all methods but RPBE": {"on_each_member's_sign": {"agree": 0, "disagree": 0, "too_close_to_tell": 3}, "on_each_pair's_order": {"agree": 0, "disagree": 0, "too_close_to_tell": 3}}, "all methods": {"on_each_member's_sign": {"agree": 0, "disagree": 0, "too_close_to_tell": 3}, "on_each_pair's_order": {"agree": 0, "disagree": 0, "too_close_to_tell": 3}}, "r²SCAN+rVV10 against rev-vdW-DF2": {"on_each_member's_sign": {"agree": 0, "disagree": 0, "too_close_to_tell": 3}, "on_each_pair's_order": {"agree": 0, "disagree": 0, "too_close_to_tell": 3}, "mean_difference": 0.0, "mean_absolute_difference_as_percent_of_the_mean_size": null, "mean_absolute_difference_in_changes_between_members_as_percent_of_their_mean_size": null}, "optB88-vdW against rev-vdW-DF2": {"on_each_member's_sign": {"agree": 0, "disagree": 0, "too_close_to_tell": 3}, "on_each_pair's_order": {"agree": 0, "disagree": 0, "too_close_to_tell": 3}, "mean_difference": 0.0, "mean_absolute_difference_as_percent_of_the_mean_size": null, "mean_absolute_difference_in_changes_between_members_as_percent_of_their_mean_size": null}, "RPBE against rev-vdW-DF2": {"on_each_member's_sign": {"agree": 0, "disagree": 0, "too_close_to_tell": 3}, "on_each_pair's_order": {"agree": 0, "disagree": 0, "too_close_to_tell": 3}, "mean_difference": 0.0, "mean_absolute_difference_as_percent_of_the_mean_size": null, "mean_absolute_difference_in_changes_between_members_as_percent_of_their_mean_size": null}}}]}